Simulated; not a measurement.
{"formula": "LaFeN3", "space_group": "P-1", "property": "orbital make-up of the electronic states", "method": {"name": "r²SCAN, with Löwdin's projections of the states", "program": "our DFT code", "known_error": "In our tests on 61 crystals, our DFT code and VASP agreed within 0.05 eV on a centre and 1 point on a share nine times in ten, but another choice of orbitals often changes a share by 10 to 60% of itself, and typically moves a centre by 0.1 eV, or by 0.3 for an early metal's d and 0.7 for a metal's p."}, "notes": ["Our DFT code projects the states on free atoms' orbitals, made orthogonal by Löwdin's method, and our own script averages over energy, so counts and shares are approximate.", "A shell's centre is the mean energy of the middle 80% of its filled states, over all its element's atoms, and its marks are the means around their 10% and 90% points. Its count includes its share of the bonds, so a formally empty shell has one too.", "What a shell has below the lowest energy that is counted, as in the 2s bands of N, O and F, is left out, so its count can be short.", "Energies are from the Fermi level, and states are counted down to −12 eV. A shell may have gaps between its marks, so its centre is a mean and needn't be a level. Weight in a distant band can pull a mark far out, and the centre too.", "Densities of states are of both spins, and are converged to about 5%, except beside narrow peaks and in dips. Those at the Fermi level are averaged over about 0.1 eV, so beside a steep edge they take in its tail.", "The rest of the states lies in shells that aren't named, such as most elements' outer s, or in no orbital, as between the atoms. Most metals' empty p shells aren't projected on, so their neighbours' counts and shares take in part of that weight.", "The d shell of La is wide enough to take in part of the neighbours' states, so its weight in the filled states and at the Fermi level can be too high.", "The f shell of La is empty in the free atom, so its count is mixed in from other states, and its weight in the filled states and at the Fermi level depends much on the projection.", "The remaining notes are on the crystal's structure and ground state.", "r²SCAN can give a metal moments that are too large, or that the real one lacks, and can choose the wrong order."], "caution": "The crystal's structure or ground state is in some doubt; see the notes after the results.", "structure": {"cell": {"a": 4.065, "b": 5.432, "c": 6.404, "alpha": 72.73, "beta": 82.2, "gamma": 79.83}, "sites": [["La", "2i", 0.2243, 0.1717, 0.2332], ["Fe", "2i", 0.3606, 0.3914, 0.6682], ["N", "2i", 0.0026, 0.2925, 0.8445], ["N", "2i", 0.3, 0.7291, 0.0871], ["N", "2i", 0.3612, 0.7465, 0.5422]], "relaxed_in": "r²SCAN", "starting_structure": "a guess, made by putting other elements into another crystal's structure, and relaxing or resizing it with learned potentials"}, "values": {"filled_shells": {"La 5d": {"electrons_per_atom": 1.4, "centre_eV": -3.79, "lower_mark_eV": -7.4, "upper_mark_eV": -0.9}, "La 4f": {"electrons_per_atom": 0.2, "centre_eV": -2.29, "lower_mark_eV": -6.0, "upper_mark_eV": -0.4}, "Fe 3d": {"electrons_per_atom": 6.3, "centre_eV": -3.28, "lower_mark_eV": -6.0, "upper_mark_eV": -0.8}, "N 2p": {"electrons_per_atom": 3.6, "centre_eV": -5.07, "lower_mark_eV": -7.8, "upper_mark_eV": -1.2}}, "states_at_the_fermi_level_per_eV_per_atom": 0.074, "mean_states_per_eV_per_atom_in_ranges_from_the_fermi_level": {"−1.5 to 0 eV": 0.4, "−0.3 to 0 eV": 0.22, "0 to 0.3 eV": 0.22, "0 to 1.5 eV": 0.43}, "shares_at_the_fermi_level_percent": {"N 2p": 48, "Fe 3d": 34, "La 5d": 7, "La 4f": 6, "the rest": 5}, "states_at_the_fermi_level_per_eV_per_atom_of_its_element": {"La 5d": 0.027, "La 4f": 0.02, "Fe 3d": 0.13, "N 2p": 0.059}}, "ground_state": {"method": "r²SCAN", "program": "our DFT code", "energy_above_hull_meV_per_atom": 150, "magnetic_order": "antiferromagnetic"}, "notes_on_the_results": {"notes": ["Within 1.5 eV of the Fermi level the density of states, per eV and atom and averaged over about 0.1 eV, is highest (1.06) at +1.45 eV. Within 1.5 eV of the Fermi level it is lowest (0.074) at the Fermi level.", "The remaining notes are on the crystal's structure and ground state.", "The crystal's relaxation began in space group C2/m with 10 atoms in the primitive cell, and didn't keep that symmetry.", "The pattern of the opposed spins is in doubt, since the order that was lowest in rougher runs seems to lack a change of structure by which the ground state gained.", "Against the structure on which the magnetic orders were first compared, the lowest one's relaxation strains the crystal by up to 13.3% and shifts atoms by up to 0.45 Å.", "The ground state's bands, in r²SCAN, touch or overlap only slightly, and that functional can close a real gap."]}, "run_times": {"this_property": ["Our DFT code, r²SCAN single point with density of states (20 atoms, 210 k-points, 1,300-point k-mesh for the density of states, spin-polarised): 2.4 min on 16 vCPUs (AMD EPYC)."]}}